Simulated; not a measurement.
{"material": "Fm-3m Ir(100) on P-4m2 InGaAs₂(001) [zincblende (100)]", "family": "metals on semiconductors and insulators", "design": {"substrate": "InGaAs2", "film": "Ir", "fit": 1}, "method": "One abrupt interface between two stoichiometric slabs in vacuum, at 0 K, with the film strained to the substrate. Indices are on the axes of each space group's standard setting. Each crystal was relaxed beforehand in r²SCAN+rVV10 in VASP. The learned potential PET-MAD ranked its faces and endings, and with D3 chose the arrangement, and but for magnetic metals and some other magnets set the film's thinning and inner displacements and each slab's far face, which DFT holds as they are. r²SCAN+rVV10 in our DFT code (PAW, 480 eV, dipole correction) relaxed up to 6 Å on each side of the interface, and the same atoms of each slab alone, for up to three pairs of endings. The values are those of the pair with the highest work of separation less the cost of its two cuts, which is the potential's less what the bare slabs gain in DFT. Band edges are those of the unstrained bulk crystals in HSE06, plus any spin–orbit shift from r²SCAN in VASP, lined up by the atoms' potentials in each slab's middle, and followed to the interface along any field there.", "check_against_measurements": {"summary": "The barriers were compared with published measurements on 249 pairs, whatever face was measured and with a pair's two barriers related by its measured gap, and were 0.45 eV off for electrons and 0.53 for holes (root mean square), with the largest misses on wide gaps. Their differences between two substrates under one metal beat predicting none, though for electrons only narrowly without the gaps of over 5 eV, but those between two metals on one substrate didn't: they were 0.44 eV off against 0.38, though 70% of those measured at 0.2 eV or more had the right sign. The works were compared with those of 62 pairs, mostly from liquid drops on ceramics or glass and then raised by 28% (the median by which the solid metals' calculated surface energies exceed their liquids' measured surface tensions), and were 0.76 J/m² too high on average, most of all on nitrides, SiC and diamond, and their differences were worse than predicting none (1.04 against 0.54 J/m²). The dipole is unchecked. Where two metals' barriers were calculated to differ by 0.65 eV or more, the measured difference was typically a third of that, so a ranking of metals is the calculation's, and may not hold in real contacts. The 25 electron barriers that were calculated at 0.6 eV or less, with 1.5 eV or more for holes, were 0.5 eV too low on average. About a fifth of the library was added after this comparison: most of its magnets, ordered alloys and semimetals, every crystal of over 24 atoms, and those with Pr, Nd or a noble gas. Eleven electron barriers with those metals, seven of them Cr's, were then 0.77 eV off, or 0.43 without Cr on BN, which was 2.2 eV too low. Three more were stopped unfinished.", "properties": {"electron barrier": {"bar": "missed, with an error in a change of substrate of 0.63 eV, against a bar of 0.40 and 1.31 for predicting no change", "least_change_taken_as_resolved": "0.65 eV"}, "hole barrier": {"bar": "missed, with an error in a change of substrate of 0.80 eV, against a bar of 0.40 and 1.71 for predicting no change", "least_change_taken_as_resolved": "0.8 eV"}}, "failed": {"a barrier's change between two metals on one substrate": "an error of 0.44 eV, against a bar of 0.40 and 0.38 for predicting no change", "work of separation": "an error in a change of 1.04 J/m², against a bar of 0.45 and 0.54 for predicting no change"}}, "warnings": ["Under this face, InGaAs₂'s ordered cell has planes with unlike shares of In and Ga, where a random alloy's are alike. So its bare levels and the values belong to this ordering and ending, and needn't be the alloy's.", "InGaAs₂ is a small ordered cell, which stands for a crystal whose mixed atoms are usually disordered. Its gap and band edges may differ from a random one's by a few tenths of an eV.", "Nothing tests how far the two crystals would react in time, or whether this interface could be grown. Other faces, endings or oxygen contents can give very different values."], "caution": "Some of these results are doubtful; see the notes after them.", "substrate": {"formula": "InGaAs2", "space_group": "P-4m2", "lattice_lengths_A": [4.129, 4.129, 5.929], "face": "(001)", "cells_in_the_ending": 2, "outer_planes_before_relaxing": "Ga, As₂ at 1.4 Å, In₂ at 3.0 Å", "on_the_relaxed_bare_face": "each element's outermost atom lies at a depth of 0.0 Å for Ga, 0.0 Å for As and 1.7 Å for In", "hse06_gap_eV": 0.56, "r2scan_rvv10_gap_without_spin_orbit_coupling_eV": 0.33, "spin_orbit_coupling_included": true, "bare_ionisation_energy_eV": 4.89, "bare_electron_affinity_eV": 4.33}, "film": {"formula": "Ir", "space_group": "Fm-3m", "lattice_lengths_A": [3.833, 3.833, 3.833], "face": "(100)", "cells_in_the_ending": 1, "outer_planes_before_relaxing": "Ir, Ir at 1.9 Å", "note": "The lattice lengths are the unstrained crystal's, and the bare levels the strained film's.", "bare_work_function_eV": 5.79}, "fit": "5 cells of Ir(100) on 2 of InGaAs₂(001), with [031] along [110], in 34.1 Å² and 67 atoms; the film is strained by −3.6% and −3.6% in the plane and +2.7% along its normal", "values": {"electron_barrier_eV": 0.16, "hole_barrier_eV": 0.4, "work_of_separation_J_per_m2": 3.08, "shortest_distance_across_A": 2.45, "interface_dipole_eV": 1.3}, "standard_errors": {"electron_barrier_eV": 0.2, "hole_barrier_eV": 0.2, "interface_dipole_eV": 0.2}, "definitions": {"electron_barrier_eV": "The substrate's conduction edge less the Fermi level.", "hole_barrier_eV": "The Fermi level less the substrate's valence edge.", "work_of_separation_J_per_m2": "The energy to part the interface into two relaxed slabs, with the film still strained.", "shortest_distance_across_A": "The shortest distance between an atom of the substrate and one of the film.", "interface_dipole_eV": "How far joining raises the film's levels against the substrate's, from where a common vacuum level puts them.", "standard_errors": "Rough allowances for tied endings, a field in a slab, charge in r²SCAN's bands or a semimetal's gap on the k-mesh. They aren't statistical, and leave out the method's own error."}, "search": ["the learned potential PET-MAD, with D3's dispersion, relaxed 32 placings of 2 pairs of endings, and has a work of separation of 2.87 J/m² for this one", "InGaAs₂(001) is made neutral by a partly filled outer plane, and ends, before relaxing and in 2 cells of its face, in Ga, As₂ at 1.4 Å, In₂ at 3.0 Å", "InGaAs₂'s indices are on its ordered cell's axes, and its (001) is the (100) face of its parent zincblende"], "other_endings": ["in the same DFT with InGaAs₂ ending in In, As₂ at 1.6 Å, Ga₂ at 3.0 Å, which ranks 0.16 J/m² behind: electron barrier 0.12 eV, hole barrier 0.44 eV, dipole +1.71 eV and work of separation 2.95 J/m², with a bare ionisation energy of 4.52 eV for InGaAs₂ and Ir–As nearest across (its joined cell's furthest atom, of As, moved 2.07 Å; less sure, for charge in r²SCAN's own bands and a rearranged joined cell)"], "bonding": "shortest distance across 2.45 Å (Ir–As, the film's atom first); contacts within 1.17 times their covalent radii and 0.7 Å of both atoms' shortest: Ir–As 17.6 per nm² at 2.45–2.55 Å, Ir–Ga 11.7 per nm² at 2.53–2.67 Å", "structure": {"cell_A": [[4.129, 4.129, 0.0], [-4.129, 4.129, 0.0], [0.0, 0.0, 48.0]], "symbols": "Ga As As In In As As Ga Ga As As In In As As Ga Ga As As In In As As Ga Ga As As In In As As Ga Ir Ir Ir Ir Ir Ir Ir Ir Ir Ir Ir Ir Ir Ir Ir Ir Ir Ir Ir Ir Ir Ir Ir Ir Ir Ir Ir Ir Ir Ir Ir Ir Ir Ir Ir", "substrate_atoms": 32, "positions_from_the_learned_potential_A": [[-2.06, 6.19, 6.53], [2.06, 4.36, 6.57], [-2.07, 3.89, 6.57], [-0.0, 8.25, 8.25], [-0.0, 4.12, 8.26], [0.0, 6.19, 9.87], [-0.0, 2.06, 9.87], [2.06, 2.06, 11.23], [-2.06, 2.06, 11.23], [2.06, 4.13, 12.59], [-2.06, 4.13, 12.59], [0.0, 0.0, 14.19], [0.0, 4.13, 14.19], [0.0, 6.19, 15.79], [0.0, 2.06, 15.79], [2.06, 2.06, 17.16], [-2.06, 2.06, 17.16], [2.06, 4.13, 18.52], [-2.06, 4.13, 18.52], [0.0, 0.0, 20.12], [0.0, 4.13, 20.12], [0.0, 6.19, 21.72], [0.0, 2.06, 21.72], [2.06, 2.06, 23.09], [-2.06, 2.06, 23.09], [2.1, 4.1, 24.42], [-2.09, 4.16, 24.48], [-0.01, 8.12, 26.15], [0.03, 4.24, 26.0], [2.25, 2.66, 28.07], [-0.61, 2.13, 27.61], [0.77, 5.97, 27.88], [0.67, 1.82, 41.47], [-2.63, 4.3, 39.56], [0.67, 1.83, 37.6], [-2.63, 4.3, 35.62], [0.67, 1.82, 33.65], [-2.63, 4.3, 31.67], [0.64, 1.8, 29.69], [-0.98, 5.13, 41.47], [-0.16, 3.48, 39.56], [-0.98, 5.13, 37.6], [-0.16, 3.48, 35.62], [-0.98, 5.13, 33.65], [-0.15, 3.47, 31.69], [-0.97, 5.11, 29.74], [-0.15, 7.6, 41.47], [0.67, 5.95, 39.56], [-0.16, 7.61, 37.6], [0.67, 5.96, 35.62], [-0.16, 7.61, 33.66], [0.66, 5.96, 31.69], [-0.14, 7.61, 29.75], [-1.81, 2.65, 41.47], [-0.98, 1.0, 39.56], [-1.81, 2.65, 37.6], [-0.98, 1.0, 35.62], [-1.81, 2.65, 33.65], [-0.99, 1.0, 31.69], [-1.81, 2.67, 29.72], [1.5, 4.3, 41.47], [2.32, 2.65, 39.56], [1.49, 4.3, 37.6], [2.32, 2.65, 35.62], [1.49, 4.3, 33.65], [2.32, 2.64, 31.68], [1.48, 4.3, 29.76]], "relaxed_positions_A": [[-2.06, 6.19, 6.53], [2.06, 4.36, 6.57], [-2.07, 3.89, 6.57], [-0.0, 8.25, 8.25], [-0.0, 4.12, 8.26], [0.0, 6.19, 9.87], [-0.0, 2.06, 9.87], [2.06, 2.06, 11.23], [-2.06, 2.06, 11.23], [2.06, 4.13, 12.59], [-2.06, 4.13, 12.59], [0.0, 0.0, 14.19], [0.0, 4.13, 14.19], [0.0, 6.19, 15.79], [0.0, 2.06, 15.79], [2.06, 2.06, 17.16], [-2.06, 2.06, 17.16], [2.06, 4.13, 18.52], [-2.06, 4.13, 18.52], [0.0, 0.0, 20.12], [0.0, 4.13, 20.12], [0.0, 6.19, 21.72], [0.0, 2.06, 21.72], [2.06, 2.06, 23.09], [-2.06, 2.06, 23.09], [2.1, 4.1, 24.42], [-2.09, 4.16, 24.48], [-0.02, 8.1, 26.15], [0.02, 4.23, 26.01], [2.26, 2.67, 28.08], [-0.59, 2.11, 27.59], [0.78, 5.95, 27.9], [0.69, 1.82, 41.5], [-2.62, 4.3, 39.59], [0.68, 1.82, 37.63], [-2.62, 4.3, 35.65], [0.69, 1.82, 33.67], [-2.62, 4.3, 31.69], [0.66, 1.8, 29.71], [-0.96, 5.12, 41.5], [-0.14, 3.47, 39.59], [-0.97, 5.12, 37.63], [-0.14, 3.47, 35.65], [-0.96, 5.12, 33.67], [-0.14, 3.47, 31.7], [-0.96, 5.12, 29.74], [-0.14, 7.6, 41.5], [0.68, 5.95, 39.59], [-0.14, 7.6, 37.63], [0.68, 5.95, 35.65], [-0.14, 7.61, 33.68], [0.68, 5.95, 31.7], [-0.13, 7.61, 29.77], [-1.79, 2.64, 41.5], [-0.97, 0.99, 39.59], [-1.79, 2.65, 37.63], [-0.97, 1.0, 35.65], [-1.79, 2.65, 33.67], [-0.97, 1.0, 31.71], [-1.79, 2.67, 29.71], [1.51, 4.3, 41.5], [2.34, 2.65, 39.59], [1.51, 4.3, 37.63], [2.34, 2.65, 35.65], [1.51, 4.3, 33.67], [2.34, 2.64, 31.71], [1.51, 4.3, 29.79]], "largest_force_eV_per_A": 0.011}, "notes_on_the_results": {"known_limit": "Against measurements of liquid metals on crystals with a gap, this method's works of separation did worse than predicting no change. They are those of ideal, clean faces, and can be many times the measured ones, above all on diamond, SiC and nitrides. ", "warnings": ["InGaAs₂'s bare levels, and so the dipole, are those of its partly filled plane, and may be far from a real surface's. So may the line-up, where the crystals hardly bond.", "The Fermi level has reached r²SCAN's own conduction band, whose carriers hold it back, so the barriers are less sure. The edges are read just behind the relaxed atoms.", "The joined cell has rearranged, moving an atom of As in InGaAs₂ by 2.0 Å, and another search could end elsewhere.", "Alone, the slab of InGaAs₂ has rearranged, moving an atom of Ga by 1.2 Å. Its bare levels are that slab's, and the work is measured against it."]}, "run_times": ["structure search with the learned potential PET-MAD and D3 (67 atoms): 194 s on 16 vCPUs (AMD EPYC).", "r²SCAN+rVV10 potentials and edges of a bulk crystal in our DFT code (4 atoms): 6 s on 16 vCPUs (AMD EPYC).", "HSE06 band edges of a bulk crystal in our DFT code (4 atoms): 7 s on 16 vCPUs (AMD EPYC).", "r²SCAN+rVV10 relaxation of a slab in our DFT code, 5 runs (32 to 67 atoms): 21 to 265 s each on 16 vCPUs (AMD EPYC).", "r²SCAN+rVV10 single point of a slab in our DFT code, 5 runs (32 to 67 atoms): 35 to 419 s each on 16 vCPUs (AMD EPYC, Intel Xeon)."]}